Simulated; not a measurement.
{"formula": "SrScCmO4", "space_group": "Cmc2_1", "property": "orbital make-up of the electronic states", "method": {"name": "r²SCAN, with Löwdin's projections of the states", "program": "our DFT code", "known_error": "In our tests on 61 crystals, our DFT code and VASP agreed within 0.05 eV on a centre and 1 point on a share nine times in ten, but another choice of orbitals often changes a share by 10 to 60% of itself, and typically moves a centre by 0.1 eV, or by 0.3 for an early metal's d and 0.7 for a metal's p."}, "notes": ["Our DFT code projects the states on free atoms' orbitals, made orthogonal by Löwdin's method, and our own script averages over energy, so counts and shares are approximate.", "A shell's centre is the mean energy of the middle 80% of its filled states, over all its element's atoms, and its marks are the means around their 10% and 90% points. Its count includes its share of the bonds, so a formally empty shell has one too.", "What a shell has below the lowest energy that is counted, as in the 2s bands of N, O and F, is left out, so its count can be short.", "Energies are from the valence-band top, and states are counted down to −12 eV. A shell may have gaps between its marks, so its centre is a mean and needn't be a level. Weight in a distant band can pull a mark far out, and the centre too.", "In reality the 5f states of Cm are much changed by spin–orbit coupling and by correlation, which are left out, so their figures are only a rough guide.", "The shares of the highest filled and the lowest empty state are means over any states that are degenerate with them. Those within 0.3 eV can differ, since a flatter band nearby can outweigh that state.", "The rest of the states lies in shells that aren't named, such as most elements' outer s, or in no orbital, as between the atoms. At the lowest empty state it is so large that the named shells are a poor description. Most metals' empty p shells aren't projected on, so their neighbours' counts and shares take in part of that weight.", "The empty d shell of Sr is projected on for the shares, and not for the counts.", "The d shells of Sr, Sc and Cm are wide enough to take in part of the neighbours' states, so their weight in the filled states can be too high.", "The remaining notes are on the crystal's structure and ground state.", "Nearly all the compounds of Cm from which the hull is built are copies of like elements' compounds, so a missing competing phase is likelier than usual.", "The gap in r²SCAN is typically 20 to 30% too narrow, by our tests.", "With spin–orbit coupling a gap in r²SCAN is usually too narrow, so it needn't be nearer the real one than the gap without.", "r²SCAN can choose the wrong magnetic order, or give one to a crystal that really has none."], "values": {"filled_shells": {"Sc 3d": {"electrons_per_atom": 1.3, "centre_eV": -2.44, "lower_mark_eV": -3.4, "upper_mark_eV": -1.1}, "Cm 6d": {"electrons_per_atom": 1.2, "centre_eV": -2.31, "lower_mark_eV": -3.3, "upper_mark_eV": -0.9}, "Cm 5f": {"electrons_per_atom": 7.1, "centre_eV": -1.02, "lower_mark_eV": -2.2, "upper_mark_eV": -0.3}, "O 2p": {"electrons_per_atom": 5.0, "centre_eV": -1.78, "lower_mark_eV": -3.2, "upper_mark_eV": -0.4}}, "shares_within_0.3_eV_of_the_valence_band_top_percent": {"O 2p": 61, "Cm 5f": 34, "Cm 6d": 2, "Sr 4d": 1, "Sc 3d": 1, "the rest": 2}, "shares_within_0.3_eV_of_the_conduction_band_bottom_percent": {"Cm 5f": 85, "Sc 3d": 4, "Cm 6d": 3, "Sr 4d": 3, "O 2p": 2, "the rest": 4}, "shares_of_the_highest_filled_state_percent": {"O 2p": 58, "Cm 5f": 36, "Cm 6d": 4, "Sr 4d": 1, "the rest": 1}, "shares_of_the_lowest_empty_state_percent": {"Cm 5f": 26, "Sc 3d": 8, "Cm 6d": 5, "Sr 4d": 4, "O 2p": 1, "the rest": 54}}, "structure": {"cell": {"a": 5.642, "b": 12.219, "c": 5.838}, "sites": [["Sr", "4a", 0, 0.1054, 0], ["Sc", "4a", 0, 0.2467, 0.4835], ["Cm", "4a", 0, 0.3937, 0.9764], ["O", "4a", 0, 0.0834, 0.4199], ["O", "4a", 0, 0.4305, 0.5855], ["O", "8b", 0.2417, 0.2763, 0.2254]], "relaxed_in": "r²SCAN", "starting_structure": "a guess, made by putting other elements into another crystal's structure, with its cell estimated from like compounds, by learned potentials and a fit to DFT's volumes"}, "ground_state": {"method": "r²SCAN", "program": "our DFT code", "energy_above_hull_meV_per_atom": 48, "magnetic_order": "antiferromagnetic"}, "run_times": {"this_property": ["Our DFT code, r²SCAN single point with density of states, 2 runs (28 atoms, 75 k-points, 500-point k-mesh for the density of states, spin-polarised): 7.0 to 7.5 min each on 16 vCPUs (Intel Xeon).", "Of these, the runs added for the analysis of the shells (methods run: r²SCAN) used 1.9 vCPU-hours.", "Of these, the runs added for the analysis of the band edges (methods run: r²SCAN) used 2.0 vCPU-hours.", "A calculation may also rest on runs that weren't added for it."]}}